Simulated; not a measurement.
{"formula": "IrPtSi4", "space_group": "I4_1/amd", "property": "orbital make-up of the electronic states", "method": {"name": "r²SCAN, with Löwdin's projections of the states", "program": "our DFT code", "known_error": "In our tests on 61 crystals, our DFT code and VASP agreed within 0.05 eV on a centre and 1 point on a share nine times in ten, but another choice of orbitals often changes a share by 10 to 60% of itself, and typically moves a centre by 0.1 eV, or by 0.3 for an early metal's d and 0.7 for a metal's p."}, "notes": ["Our DFT code projects the states on free atoms' orbitals, made orthogonal by Löwdin's method, and our own script averages over energy, so counts and shares are approximate.", "A shell's centre is the mean energy of the middle 80% of its filled states, over all its element's atoms, and its marks are the means around their 10% and 90% points. Its count includes its share of the bonds, so a formally empty shell has one too.", "Energies are from the Fermi level, and states are counted down to −12 eV, or −17 for Si 3p. A shell may have gaps between its marks, so its centre is a mean and needn't be a level. Weight in a distant band can pull a mark far out, and the centre too.", "Densities of states are of both spins, and are converged to about 5%, except beside narrow peaks and in dips. Those at the Fermi level are averaged over about 0.1 eV, so beside a steep edge they take in its tail.", "The rest of the states lies in shells that aren't named, such as most elements' outer s, or in no orbital, as between the atoms. Most metals' empty p shells aren't projected on, so their neighbours' counts and shares take in part of that weight.", "These states are calculated without spin–orbit coupling, which would split Ir 5d and Pt 5d."], "structure": {"origin_choice": 2, "cell": {"a": 5.723, "c": 11.406}, "sites": [["Ir", "4a", 0, 0.75, 0.125], ["Pt", "4b", 0, 0.25, 0.375], ["Si", "16f", 0.2441, 0, 0]], "relaxed_in": "r²SCAN", "starting_structure": "a guess, made by putting other elements into another crystal's structure, and relaxing or resizing it with learned potentials"}, "values": {"filled_shells": {"Ir 5d": {"electrons_per_atom": 8.1, "centre_eV": -4.21, "lower_mark_eV": -7.3, "upper_mark_eV": -1.7}, "Pt 5d": {"electrons_per_atom": 8.9, "centre_eV": -5.25, "lower_mark_eV": -7.8, "upper_mark_eV": -2.9}, "Si 3p": {"electrons_per_atom": 2.7, "centre_eV": -4.81, "lower_mark_eV": -9.5, "upper_mark_eV": -1.1}}, "states_at_the_fermi_level_per_eV_per_atom": 0.2, "mean_states_per_eV_per_atom_in_ranges_from_the_fermi_level": {"−1.5 to 0 eV": 0.36, "−0.3 to 0 eV": 0.21, "0 to 0.3 eV": 0.17, "0 to 1.5 eV": 0.21}, "shares_at_the_fermi_level_percent": {"Si 3p": 51, "Ir 5d": 12, "Pt 5d": 6, "the rest": 30}, "states_at_the_fermi_level_per_eV_per_atom_of_its_element": {"Ir 5d": 0.15, "Pt 5d": 0.077, "Si 3p": 0.16}}, "ground_state": {"method": "r²SCAN", "program": "our DFT code", "energy_above_hull_meV_per_atom": 0, "magnetic_order": "none"}, "notes_on_the_results": {"notes": ["Within 1.5 eV of the Fermi level the density of states, per eV and atom and averaged over about 0.1 eV, is highest (0.55) at −1.15 eV. Within 1.5 eV of the Fermi level it is lowest (0.14) at +0.50 eV."]}, "run_times": {"this_property": ["Our DFT code, r²SCAN single point with density of states (12 atoms, 7×7×7 k-mesh, 13×13×13 k-mesh for the density of states): 14 s on 16 vCPUs (AMD EPYC)."]}}